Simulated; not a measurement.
{"series": "Adsorption of SiH4 on β-Ga₂O₃(010)", "what_changes": "how the surface is ended", "about": "These values are gathered from the members' own records, and the series may have further members that aren't given here. A pair of members is compared in the methods that have both. The methods disagree on it if two put it in opposite orders, each by more than any stated margin, and it's otherwise too close to tell if one is within that margin. Signs are counted likewise. A percentage is null where the mean size is within the margin. Agreement between methods doesn't show that they're right.", "quantities": [{"quantity": "adsorption energy, in eV", "methods_and_checks": ["Plane-wave PAW DFT, with one adsorbate in a periodic slab's cell. A learned potential proposed the poses, r²SCAN+rVV10 relaxed the best, and the other functionals took its lowest structure, which they relaxed again on metals and left as it was elsewhere, so another form may be lower in them. Each value is for the lowest structure found in which the adsorbate stays whole, counted from the clean slab and the free adsorbate, and is negative for binding. A member that reacted in every start, or in effect in its lowest structure, is missing. Reactions weren't searched for and no barrier was calculated, so a member with no remark on a lower product may be only metastable too. Members can also differ in their cell, as each one's coverage shows, and unlike surfaces in their slab's thickness and in how fully they're ended."], "members": [{"member": "bare β-Ga₂O₃(010)", "note": "0.7 per nm²; Si bonded to the surface's O at 1.82 Å, with 2 Si–H bonds much stretched; counted from a metastable form of the clean slab; the search also met a lower product of a reaction, at -2.41 eV in r²SCAN+rVV10; its class is unchecked against measurements; its own record has a doubt", "r²SCAN+rVV10": -1.54, "rev-vdW-DF2": -1.18, "RPBE-D3": -0.95, "HSE06-D3": -1.6, "ωB97M-V": -1.42}, {"member": "fluorinated β-Ga₂O₃(010), with 2.9 terminal F and 8.7 bridging F per nm²", "note": "0.7 per nm²; H bonded to the surface's Ga at 1.82 Å; counted from a metastable form of the clean slab; its class is unchecked against measurements", "r²SCAN+rVV10": -0.64, "rev-vdW-DF2": -0.53, "RPBE-D3": -0.43, "HSE06-D3": -0.62, "ωB97M-V": -0.59}, {"member": "hydroxylated β-Ga₂O₃(010), with 5.8 terminal OH and 5.8 bridging OH per nm²", "note": "0.7 per nm²; no bond to the surface; counted from a metastable form of the clean slab; its class is unchecked against measurements", "r²SCAN+rVV10": -0.35, "rev-vdW-DF2": -0.26, "RPBE-D3": -0.27, "HSE06-D3": -0.37, "ωB97M-V": -0.37}], "agreement": {"margin": 0.05, "all methods": {"on_each_member's_sign": {"agree": 3, "disagree": 0}, "on_each_pair's_order": {"agree": 3, "disagree": 0}}, "rev-vdW-DF2 against r²SCAN+rVV10": {"on_each_member's_sign": {"agree": 3, "disagree": 0}, "on_each_pair's_order": {"agree": 3, "disagree": 0}, "mean_difference": 0.187, "mean_absolute_difference_as_percent_of_the_mean_size": 22.1, "mean_absolute_difference_in_changes_between_members_as_percent_of_their_mean_size": 22.7}, "RPBE-D3 against r²SCAN+rVV10": {"on_each_member's_sign": {"agree": 3, "disagree": 0}, "on_each_pair's_order": {"agree": 3, "disagree": 0}, "mean_difference": 0.293, "mean_absolute_difference_as_percent_of_the_mean_size": 34.8, "mean_absolute_difference_in_changes_between_members_as_percent_of_their_mean_size": 42.9}, "HSE06-D3 against r²SCAN+rVV10": {"on_each_member's_sign": {"agree": 3, "disagree": 0}, "on_each_pair's_order": {"agree": 3, "disagree": 0}, "mean_difference": -0.02, "mean_absolute_difference_as_percent_of_the_mean_size": 4.0, "mean_absolute_difference_in_changes_between_members_as_percent_of_their_mean_size": 6.7}, "ωB97M-V against r²SCAN+rVV10": {"on_each_member's_sign": {"agree": 3, "disagree": 0}, "on_each_pair's_order": {"agree": 3, "disagree": 0}, "mean_difference": 0.05, "mean_absolute_difference_as_percent_of_the_mean_size": 7.5, "mean_absolute_difference_in_changes_between_members_as_percent_of_their_mean_size": 11.8}}}]}